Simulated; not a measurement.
{"property": "nucleation of a metal on a surface: a small cluster, flat against heaped", "metal": "Al", "atoms": 2, "substrate": "θ-TaN(0001), with a full layer of NH in the places of the next N", "series": ["Al clusters on θ-TaN(0001), with a full layer of NH in the places of the next N, by the number of atoms", "Clusters of 2 atoms on θ-TaN(0001), with a full layer of NH in the places of the next N, by the metal", "Clusters of 2 Al atoms, by the substrate"], "slab": "The slab was cut from the bulk crystal, with 7 atomic layers, and Ta outermost on both sides before its top was covered. The lowest 3 are held at the bulk's places. Its cell has 108 atoms. θ-TaN has the structure of WC, and isn't the usual hexagonal phase, ε. Barrier films are mostly cubic or amorphous. The full, ordered layer is an idealised ending.", "method": "Plane-wave PAW DFT, with a dipole correction, a 3×3 k-mesh and 0.15 eV of Gaussian smearing, from which the energies are extrapolated to none. PBEsol (cutoff 510 eV) chose the structures. r²SCAN+rVV10 (510 eV) and RPBE (510 eV) relaxed those again wherever they give a value, with no wider search. All are on r²SCAN+rVV10's lattice. In the DFT code each final energy had a search for lower electronic states with collinear spins, which doesn't try every magnetic order. There is no spin–orbit, zero-point or thermal term, and no vibrations were calculated. The free atom is in each method's lowest state, which needn't be the real atom's.", "search": "The learned potentials PET-MAD-S v1.6.0 and PET-OMat-S v1.0.0 (with D3) and a third one relaxed 406 random, grown and altered starts, some of them as deep as the lone adatom, and any that split or came within 4.3 Å of its periodic image was dropped. PBEsol at 450 eV on a 2×2 k-mesh shifted off Γ began to relax 20 of their low structures, and went on with 16, of which 8 had the full settings. A potential also chose some of the relaxations' steps, but every structure here ends on DFT's own forces (at most 0.06 eV/Å, or 0.08 in the other relaxed methods).", "definitions": "A cluster is heaped if an atom sits on top of others, or stands over 1.2 Å above one and clearly further from the slab, so an upright one counts. Any other is called flat, and can be tilted, puckered or even three-dimensional. Either may be a saddle. One under which a bond of the slab has parted counts apart, as reacted. Reactions, alloying and defects weren't searched for. But for their difference, the energies are of the lower of flat and heaped, and a positive binding is a gain.", "known_errors": "This method missed our own marks against measurements. In r²SCAN+rVV10, dimers' binding on metals had a median error of 47% (0.09 eV; always guessing the measured median gives 34%), too strong in 6 of 14, with the right sign in 10 of 11 changes over 0.1 eV. Lone atoms' binding, nearly all on metals, had a median error of 26% (0.53 eV; always guessing the measured median gives 15%), too strong in 21 of 26, with the right sign in 48 of 62 changes over 0.1 eV. Whether the flat cluster of six is the lower gave the observed wetting in 50 of 59 pairs, and wrongly said 'wets' in 9 and 'does not wet' in 0, while guessing that metals alone are wetted gets 50. No nitride, silica or passivated face was among these. A search of twice the effort from another seed, on 25 random pairs of this sort, ended over 0.1 eV lower for 8 of 129 structures and as much higher for 1 (by at most 1.2 eV, or 11% of that one's binding against free atoms). It found 6 forms that the first hadn't, and missed 3. With a denser mesh (and a metal one layer thicker) or a wider sheet, the binding per atom of 12 clusters of four against free atoms moved by at most 0.09 eV (2%). Heaped less flat moved by at most 0.11 eV (10% of its mean size), but for one case whose new search missed the lowest heap, by 2.0 eV.", "doubts": ["Some of these results are doubtful; see the notes after them."], "energies_eV": {"heaped less flat, for the whole cluster (positive if flat is lower)": {"PBEsol": 1.3, "r²SCAN+rVV10": 1.51, "RPBE": 0.67}, "binding per atom, against lone adatoms": {"PBEsol": -0.3, "r²SCAN+rVV10": -0.36, "RPBE": -0.33}, "binding of the last atom, against a lone adatom": {"PBEsol": -0.61, "r²SCAN+rVV10": -0.71, "RPBE": -0.67}, "energy per atom over the bulk metal": {"PBEsol": 0.33, "r²SCAN+rVV10": 0.09, "RPBE": 0.53}, "binding per atom, against free atoms": {"PBEsol": 3.48, "r²SCAN+rVV10": 3.65, "RPBE": 2.63}}, "agreement_on_the_sign": {"heaped less flat, for the whole cluster (positive if flat is lower)": "all 3 methods agree", "binding per atom, against lone adatoms": "all 3 methods agree"}, "structures_in_PBEsol": {"surface_cell_ang": [[10.15, 0.0], [-5.07, 8.79]], "flat": {"shape": "a line", "raised_atoms": 0, "distances_between_neighbours_ang": [2.89], "each_atom's_nearest_in_the_slab_ang": ["N 1.91, N 1.94, N 2.00", "N 1.91, N 1.94, N 1.99"], "heights_over_the_clean_slab's_highest_atom_but_H_ang": [1.22, 1.22], "largest_move_of_a_slab_atom_but_H_ang": 0.2, "bader_charge_e": 3.0, "atoms'_Hirshfeld_moments_muB": [0.0, 0.0], "moment_of_the_cell_muB": 0.0, "work_function_eV": 3.3, "binding_within_the_cluster_lifted_off_and_frozen_eV": 1.72, "binding_of_that_frozen_cluster_to_the_slab_eV": 5.24, "distance_to_its_periodic_image_ang": 7.8, "atoms_from_its_middle_ang": ["Al 0.00 1.44 0.00", "Al 0.00 -1.44 0.00"], "nearest_slab_atoms_ang": ["N 1.58 -1.46 -1.07", "N 1.58 1.46 -1.07", "N -0.84 -2.85 -1.04", "N -0.84 2.85 -1.04", "N -0.93 0.00 -1.02", "H -1.82 0.00 -0.49", "H 2.36 1.42 -0.38", "H 2.36 -1.42 -0.38", "H -1.24 -3.51 -0.36", "H -1.24 3.51 -0.36", "Ta 0.82 0.00 -2.45", "Ta 0.82 -2.95 -2.43", "Ta 0.82 2.95 -2.43", "Ta -1.75 -1.48 -2.46", "Ta -1.75 1.48 -2.46", "H 1.61 4.37 -0.17", "H 1.61 -4.37 -0.17"]}, "heaped": {"shape": "a line", "raised_atoms": 1, "distances_between_neighbours_ang": [2.63], "each_atom's_nearest_in_the_slab_ang": ["N 1.91, N 1.91, N 1.95", "H 2.35"], "heights_over_the_clean_slab's_highest_atom_but_H_ang": [1.14, 3.01], "largest_move_of_a_slab_atom_but_H_ang": 0.16, "bader_charge_e": 1.63, "atoms'_Hirshfeld_moments_muB": [0.0, 0.0], "moment_of_the_cell_muB": 0.0, "work_function_eV": 3.17, "binding_within_the_cluster_lifted_off_and_frozen_eV": 1.77, "binding_of_that_frozen_cluster_to_the_slab_eV": 3.89, "distance_to_its_periodic_image_ang": 8.6, "atoms_from_its_middle_ang": ["Al 0.31 -0.87 -0.94", "Al -0.31 0.87 0.94"], "nearest_slab_atoms_ang": ["N -0.52 -2.27 -1.92", "N 1.94 -0.85 -1.93", "N -0.53 0.58 -1.93", "H -0.98 1.27 -1.28", "H 2.68 -0.84 -1.21", "H -0.90 -2.92 -1.21", "Ta 1.16 -2.34 -3.29", "Ta 1.15 0.63 -3.29", "Ta -1.41 -0.85 -3.29", "H 2.00 2.10 -1.03", "H -0.56 3.54 -1.04", "H 2.00 -3.80 -1.04"]}}, "lone_adatom": {"binding_against_the_free_atom_eV": {"PBEsol": 3.78, "r²SCAN+rVV10": 4.0, "RPBE": 2.96}, "in_PBEsol": {"each_atom's_nearest_in_the_slab_ang": ["N 1.90, N 1.90, N 1.90"], "heights_over_the_clean_slab's_highest_atom_but_H_ang": [1.12], "largest_move_of_a_slab_atom_but_H_ang": 0.16, "bader_charge_e": 1.61, "atoms'_Hirshfeld_moments_muB": [0.5], "moment_of_the_cell_muB": 0.8, "work_function_eV": 3.07}}, "free_atom's_unpaired_electrons": {"PBEsol": 1.0, "r²SCAN+rVV10": 1.0, "RPBE": 1.0}, "bulk_metal_cohesive_energy_eV": {"PBEsol": 3.81, "r²SCAN+rVV10": 3.74, "RPBE": 3.16}, "clean_slab_in_PBEsol": {"work_function_eV": 2.85}, "notes_on_the_results": {"doubts": ["The lone adatom is only metastable. A separate search found one that stretches or opens a bond of the surface, and is more strongly bound by 0.87 eV in r²SCAN+rVV10 (18% of its binding) and 0.94 eV in RPBE (24% of its binding).", "The program questioned the state or energy of the flat cluster in r²SCAN+rVV10 (unconfirmed_state) and the clean slab in r²SCAN+rVV10 (lower_energy_magnetic_state).", "The clean slab is magnetic in r²SCAN+rVV10, which may be an artefact, and the energies there include whatever of that magnetism the metal quenches."]}, "run_times": ["relaxations with a learned potential, and not DFT, 6 runs (109 to 110 atoms): 1 to 18 s each on one shared H100.", "search for a cluster's structures on the learned potential PET-MAD-S v1.6.0, 2 runs (109 to 110 atoms): 514 to 639 s each on 8 vCPUs (AMD EPYC, Intel Xeon).", "search for a cluster's structures on the learned potential PET-OMat-S v1.0.0, 2 runs (109 to 110 atoms): 349 to 552 s each on 8 vCPUs (AMD EPYC).", "PBEsol points of a first look at a cluster, in the DFT code, 6 runs (109 to 110 atoms): 76 to 244 s each on 8 vCPUs (AMD EPYC, AMD EPYC 9755, Intel Xeon).", "PBEsol points of a first look at a cluster (first steps chosen on PET-MAD-S v1.6.0, corrected to them), in the DFT code, 7 runs (109 to 110 atoms): 98 to 418 s each on 8 vCPUs (AMD EPYC, AMD EPYC 9755, Intel Xeon).", "PBEsol points of a first look at a cluster (first steps chosen on PET-OMat-S v1.0.0, corrected to them), in the DFT code, 7 runs (109 to 110 atoms): 102 to 306 s each on 8 vCPUs (AMD EPYC, AMD EPYC 9755, Intel Xeon).", "PBEsol points that relax a cluster, with the search for lower states (first steps chosen on PET-MAD-S v1.6.0, corrected to them), in the DFT code, 5 runs (109 to 110 atoms): 864 to 1,488 s each on 32 vCPUs (AMD EPYC, AMD EPYC 9755, Intel Xeon).", "PBEsol points that relax a cluster, with the search for lower states, in the DFT code, 3 runs (109 to 110 atoms): 388 to 2,456 s each on 32 vCPUs (AMD EPYC, AMD EPYC 9755).", "PBEsol points that relax a cluster, with the search for lower states (first steps chosen on PET-OMat-S v1.0.0, corrected to them), in the DFT code, 4 runs (109 to 110 atoms): 435 to 1,714 s each on 32 vCPUs (AMD EPYC, AMD EPYC 9755).", "search for a cluster's structures at the lone adatom's depth, on the learned potential PET-MAD-S v1.6.0, 3 runs (110 atoms): 89 to 144 s each on 16 vCPUs (AMD EPYC).", "search for a cluster's structures at the lone adatom's depth, on the learned potential PET-OMat-S v1.0.0, 3 runs (110 atoms): 51 to 81 s each on 16 vCPUs (AMD EPYC).", "PBEsol points of a first look at a cluster (first steps chosen on PET-MAD-S v1.6.0, corrected to them), in the DFT code (110 atoms): 25 s on one H100.", "PBEsol points of a first look at a cluster (first steps chosen on PET-OMat-S v1.0.0, corrected to them), in the DFT code, 2 runs (110 atoms): 17 s each on one H100.", "r²SCAN+rVV10 points that relax a cluster, with the search for lower states, in the DFT code (110 atoms): 7,767 s on 32 vCPUs (Intel Xeon).", "RPBE points that relax a cluster, with the search for lower states, in the DFT code (110 atoms): 2,022 s on 32 vCPUs (AMD EPYC).", "PBEsol single points of a cluster lifted off its slab, with the search for lower states, in the DFT code, 2 runs (2 atoms): 41 to 55 s each on 8 vCPUs (AMD EPYC 9755, Intel Xeon).", "r²SCAN+rVV10 points that relax a cluster, with the search for lower states (first steps chosen on PET-MAD-S v1.6.0, corrected to them), in the DFT code, 2 runs (109 to 110 atoms): 7,989 to 8,466 s each on 32 vCPUs (AMD EPYC, AMD EPYC 9755).", "RPBE points that relax a cluster, with the search for lower states (first steps chosen on PET-MAD-S v1.6.0, corrected to them), in the DFT code, 2 runs (109 to 110 atoms): 818 to 1,080 s each on 32 vCPUs (AMD EPYC, AMD EPYC 9755).", "r²SCAN+rVV10 relaxation of a clean slab (108 atoms): 5,467 s on 16 vCPUs (AMD EPYC).", "PBEsol relaxation of a clean slab, 2 runs (108 atoms): 94 to 536 s each on 16 vCPUs (AMD EPYC).", "test of whether clusters break a slab's bonds, on the learned potential PET-MAD-S v1.6.0 (112 atoms): 277 s on 4 vCPUs (AMD EPYC).", "test of whether clusters break a slab's bonds, on the learned potential PET-OMat-S v1.0.0 (112 atoms): 281 s on 4 vCPUs (AMD EPYC).", "drawing of a cluster's random starts, 14 runs (109 to 114 atoms): 4 to 6 s each on 4 vCPUs (AMD EPYC, Intel Xeon).", "RPBE relaxation of a clean slab, 2 runs (108 atoms): 120 to 1,288 s each on 16 vCPUs (AMD EPYC).", "PBEsol points of a first look at a cluster, in the DFT code, 3 runs (109 atoms): 145 to 374 s each on 16 vCPUs (Intel Xeon).", "PBEsol points of a first look at a cluster (first steps chosen on PET-MAD-S v1.6.0, corrected to them), in the DFT code (109 atoms): 326 s on 16 vCPUs (Intel Xeon).", "PBEsol points of a first look at a cluster (first steps chosen on PET-OMat-S v1.0.0, corrected to them), in the DFT code (109 atoms): 144 s on 16 vCPUs (AMD EPYC).", "r²SCAN+rVV10 points that relax a cluster, with the search for lower states (first steps chosen on PET-OMat-S v1.0.0, corrected to them), in the DFT code (109 atoms): 4,436 s on 32 vCPUs (AMD EPYC).", "RPBE points that relax a cluster, with the search for lower states (first steps chosen on PET-OMat-S v1.0.0, corrected to them), in the DFT code (109 atoms): 1,805 s on 32 vCPUs (Intel Xeon).", "PBEsol single point of a clean slab, with the search for lower states, in the DFT code (108 atoms): 505 s on 16 vCPUs (AMD EPYC).", "PBEsol states of a free atom in the DFT code (1 atoms): 78 s on 8 vCPUs (AMD EPYC).", "PBEsol relaxation of a bulk metal in the DFT code (1 atoms): 6 s on 8 vCPUs (AMD EPYC).", "r²SCAN+rVV10 single point of a clean slab, with the search for lower states, in the DFT code (108 atoms): 3,111 s on 16 vCPUs (AMD EPYC).", "r²SCAN+rVV10 states of a free atom in the DFT code (1 atoms): 249 s on 8 vCPUs (AMD EPYC).", "r²SCAN+rVV10 relaxation of a bulk metal in the DFT code (1 atoms): 8 s on 8 vCPUs (AMD EPYC).", "RPBE single point of a clean slab, with the search for lower states, in the DFT code (108 atoms): 939 s on 16 vCPUs (AMD EPYC).", "RPBE states of a free atom in the DFT code (1 atoms): 42 s on 8 vCPUs (AMD EPYC).", "RPBE relaxation of a bulk metal in the DFT code (1 atoms): 9 s on 8 vCPUs (AMD EPYC)."]}